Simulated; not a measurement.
{"formula": "Ta10Ga6B", "space_group": "P-31m", "property": "plasma frequency and Fermi velocity", "method": {"name": "r²SCAN", "program": "The DFT code and BoltzTraP2 26.3.1", "known_error": "In our tests on 28 metals, its plasma frequencies missed the measured ones by 13% in the median and were mostly too high, most of all in the magnets Fe and FeSn, at 1.7 and 2.6 times the measured."}, "notes": ["BoltzTraP2 interpolated the bands from 256 irreducible k-points. The sums over the Fermi surface are at 300 K, without spin–orbit coupling. The plasma frequency is Drude's, unscreened. All electrons are taken to have one mean free path λ, which isn't calculated. Correlations that make electrons heavier are left out."], "values": {"plasma_frequency_eV": 2.87, "rms_fermi_velocity_1e5_m_per_s": 3.12, "resistivity_times_mean_free_path_1e-16_ohm_m2": 21.3, "lowest_plasma_frequency_eV": 2.09, "highest_plasma_frequency_eV": 3.99, "resistivity_times_mean_free_path_along_best_axis_1e-16_ohm_m2": 12.0, "resistivity_times_mean_free_path_along_worst_axis_1e-16_ohm_m2": 34.9}, "structure": {"cell": {"a": 7.698, "c": 5.283}, "sites": [["Ta", "2c", "1/3", "2/3", 0], ["Ta", "2d", "1/3", "2/3", 0.5], ["Ta", "6k", 0.243, 0, 0.2558], ["Ga", "6k", 0.3982, 0, 0.751], ["B", "1a", 0, 0, 0]], "relaxed_in": "r²SCAN", "starting_structure": "a guess, made by putting other elements into another crystal's structure, and relaxing or resizing it with learned potentials"}, "ground_state": {"method": "r²SCAN", "program": "dft", "energy_above_hull_meV_per_atom": 8, "magnetic_order": "none"}, "notes_on_the_results": {"notes": ["The plasma frequency is 2.09 eV in the ab plane and 3.99 along c, with a root mean square of 2.87. On their own k-mesh, these sums have 0.52 states per eV and atom at the Fermi level.", "The resistivity times λ is 34.9 × 10⁻¹⁶ Ω m² in the ab plane and 12.0 along c, with a harmonic mean of 21.3."]}, "run_times": {"this_property": ["r²SCAN single point with band energies, 5 runs (17 atoms, 200 k-points): from 12 s (bands at 44 k-points) to 32 s (bands at 320 k-points) on 16 vCPUs (AMD EPYC), summing to 2.0 min.", "BoltzTraP2, band interpolation and Boltzmann transport, 3 runs (17 atoms, 7 bands): from 3 s (44 irreducible k-points) to 3 s (256 irreducible k-points) on 4 vCPUs (AMD EPYC), summing to 9 s.", "Together these used 32 vCPU-minutes."]}}